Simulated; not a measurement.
{"material": "amorphous Mg₅₀Si₅₀ oxynitride with 36% N", "family": "silicate, aluminate and oxynitride glasses", "design": {"Al": 0, "Mg": 50, "Sr": 0, "La": 0, "Y": 0, "Sc": 0, "Ta": 0, "Ti": 0, "nitrogen": 36}, "nominal_atomic_percent": {"Mg": 22.02, "Si": 22.02, "O": 35.82, "N": 20.15}, "method": "One small cell of this glass, which a learned potential quenched from the melt. r²SCAN in the DFT code relaxed the atoms without spin, in a cell whose volume the potential had set, and HSE06 was run on the result. A gap lies between a cell's highest filled and lowest empty levels at Γ, so tail and defect states count. The formation energy is from the elements' crystals and O₂ and N₂ molecules, with no correction. The quench is many orders of magnitude faster than any real melt's, and the glass has no hydrogen or pores, so a deposited film may be denser or lighter. This composition may crystallise, unmix or lose nitrogen when it is really melted.", "check_against_measurements": "None of these values has been checked against measurements.", "atoms_in_the_cell": {"Mg": 17, "N": 16, "O": 29, "Si": 18}, "shows_crystalline_order": false, "formation_energy_ev_per_atom": -2.213, "r2scan_gap_ev": 3.168, "hse06_gap_ev": 4.063, "relaxation": {"converged": true, "steps": 7, "energy_change_ev": -0.127, "largest_force_left_ev_per_angstrom": 0.025}, "structure_from_the_learned_potential": {"cubic_cell_side_angstrom": 9.847, "positions_angstrom": {"Mg": [[6.135, 5.918, 7.355], [8.893, 3.042, 2.474], [8.557, 0.064, 0.651], [1.158, 4.23, 0.378], [3.88, 9.039, 7.388], [3.775, 5.517, 1.751], [1.728, 5.029, 6.286], [5.661, 1.812, 3.314], [1.15, 7.836, 9.02], [9.113, 2.842, 7.784], [8.706, 1.749, 5.024], [6.185, 9.35, 5.387], [7.801, 5.881, 3.709], [4.061, 4.14, 4.576], [1.055, 8.043, 3.826], [4.036, 9.307, 1.6], [6.771, 9.244, 8.348]], "N": [[4.911, 7.468, 1.036], [2.613, 1.108, 5.188], [7.408, 2.608, 6.663], [3.404, 3.634, 0.437], [6.28, 3.563, 0.255], [0.703, 1.823, 3.172], [3.683, 8.265, 5.456], [4.737, 5.517, 8.863], [1.69, 6.386, 4.638], [5.33, 2.822, 5.269], [2.242, 0.945, 0.915], [4.99, 1.27, 1.115], [3.536, 2.587, 3.032], [7.795, 5.518, 8.607], [2.471, 9.246, 3.04], [9.671, 9.155, 2.388]], "O": [[9.729, 7.181, 7.279], [7.747, 0.199, 4.304], [3.662, 5.505, 6.106], [7.41, 8.354, 0.262], [5.442, 0.516, 6.951], [6.889, 5.263, 5.454], [0.659, 5.991, 9.339], [7.589, 1.584, 1.796], [2.192, 0.567, 7.814], [4.805, 2.879, 7.973], [7.274, 1.081, 9.197], [8.927, 4.01, 0.774], [3.075, 7.926, 8.923], [0.319, 9.603, 9.353], [8.917, 7.713, 4.599], [7.727, 8.777, 6.675], [0.613, 9.194, 5.909], [1.84, 5.135, 2.13], [1.85, 3.819, 4.615], [4.982, 0.054, 3.885], [9.47, 4.908, 3.488], [7.628, 3.13, 3.981], [0.706, 2.448, 9.114], [0.257, 1.836, 6.376], [7.152, 7.891, 2.843], [0.123, 4.568, 7.213], [5.432, 7.851, 8.033], [4.227, 5.958, 3.661], [7.163, 5.86, 1.476]], "Si": [[2.146, 2.286, 3.953], [4.75, 3.909, 9.27], [9.39, 5.754, 8.163], [3.456, 9.589, 4.399], [6.607, 7.428, 1.299], [6.87, 3.615, 5.358], [1.199, 5.121, 3.605], [1.377, 1.006, 9.27], [7.56, 4.731, 0.258], [8.362, 8.872, 3.405], [1.422, 0.757, 6.335], [1.227, 0.392, 2.332], [3.54, 2.201, 1.35], [9.142, 8.241, 6.191], [6.505, 1.869, 0.573], [5.718, 2.146, 6.826], [4.489, 7.116, 9.212], [3.401, 6.657, 4.94]]}}, "structure_relaxed_by_dft": {"cubic_cell_side_angstrom": 9.847, "positions_angstrom": {"Mg": [[6.156, 5.92, 7.371], [8.898, 3.043, 2.472], [8.525, 0.071, 0.66], [1.191, 4.226, 0.375], [3.881, 9.06, 7.404], [3.793, 5.493, 1.747], [1.781, 5.035, 6.3], [5.572, 1.825, 3.299], [1.142, 7.834, 9.069], [9.098, 2.859, 7.777], [8.72, 1.753, 5.004], [6.134, 9.343, 5.372], [7.83, 5.866, 3.743], [4.056, 4.149, 4.583], [1.011, 8.039, 3.841], [4.123, 9.287, 1.703], [6.782, 9.251, 8.348]], "N": [[4.919, 7.451, 1.035], [2.609, 1.092, 5.198], [7.398, 2.657, 6.674], [3.392, 3.618, 0.407], [6.28, 3.564, 0.255], [0.672, 1.8, 3.227], [3.76, 8.264, 5.46], [4.737, 5.523, 8.847], [1.736, 6.399, 4.619], [5.356, 2.845, 5.232], [2.187, 0.944, 0.931], [4.978, 1.265, 1.104], [3.494, 2.557, 2.992], [7.819, 5.484, 8.599], [2.449, 9.228, 3.068], [9.656, 9.15, 2.381]], "O": [[9.711, 7.18, 7.286], [7.723, 0.193, 4.312], [3.693, 5.517, 6.095], [7.413, 8.339, 0.267], [5.44, 0.538, 6.929], [6.883, 5.292, 5.46], [0.679, 5.977, 9.32], [7.575, 1.59, 1.803], [2.168, 0.549, 7.821], [4.816, 2.893, 7.954], [7.272, 1.07, 9.215], [8.943, 4.009, 0.785], [3.064, 7.909, 8.924], [0.274, 9.597, 9.34], [8.908, 7.706, 4.593], [7.701, 8.749, 6.663], [0.592, 9.191, 5.904], [1.872, 5.137, 2.113], [1.886, 3.833, 4.61], [4.949, 0.052, 3.832], [9.507, 4.952, 3.476], [7.688, 3.205, 4.005], [0.679, 2.441, 9.108], [0.247, 1.834, 6.381], [7.134, 7.889, 2.848], [0.15, 4.579, 7.191], [5.423, 7.876, 8.055], [4.245, 5.936, 3.651], [7.177, 5.843, 1.483]], "Si": [[2.137, 2.286, 3.96], [4.749, 3.914, 9.261], [9.404, 5.743, 8.153], [3.443, 9.585, 4.409], [6.614, 7.399, 1.294], [6.883, 3.643, 5.356], [1.237, 5.145, 3.589], [1.338, 0.994, 9.277], [7.579, 4.714, 0.254], [8.346, 8.88, 3.399], [1.407, 0.758, 6.346], [1.216, 0.388, 2.364], [3.518, 2.18, 1.316], [9.125, 8.228, 6.193], [6.497, 1.87, 0.575], [5.716, 2.167, 6.801], [4.492, 7.118, 9.214], [3.442, 6.658, 4.928]]}}, "run_times": ["a learned potential's quench at 7 K/ps in LAMMPS, 4 melts to a run, 4 runs (400 to 404 atoms): 5,325 to 5,374 s each on 4 vCPUs (AMD EPYC, Intel Xeon).", "a learned potential's quench of 6 small cells in LAMMPS (80 atoms): 237 s on 4 vCPUs (Intel Xeon).", "r²SCAN relaxation, 6 runs (79 to 80 atoms): 25 to 41 s each on 16 vCPUs (AMD EPYC, Intel Xeon).", "r²SCAN single point, 6 runs (79 to 80 atoms): 6 to 15 s each on 16 vCPUs (AMD EPYC, Intel Xeon).", "HSE06 single point, 6 runs (79 to 80 atoms): 14 to 33 s each on 16 vCPUs (AMD EPYC, Intel Xeon)."]}